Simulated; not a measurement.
{"material": "P6₃/mmc AgCoO₂(10-10) on P6₃/mmc AgAlO₂(10-10)", "family": "junctions of semiconductors and insulators", "design": {"substrate": "AgAlO2", "film": "AgCoO2", "fit": 1}, "method": "One abrupt interface between two stoichiometric slabs in vacuum, at 0 K, with the film strained to the substrate. Indices are on the axes of each space group's standard setting. Each crystal was relaxed beforehand in r²SCAN+rVV10 in VASP. The learned potential PET-MAD ranked its faces and endings, and with D3 chose the arrangement, and but for magnetic metals and some other magnets set the film's thinning and inner displacements and each slab's far face, which DFT holds as they are. r²SCAN+rVV10 in our DFT code (PAW, 480 eV, dipole correction) relaxed up to 6 Å on each side of the interface, and the same atoms of each slab alone, for up to three pairs of endings. The values are those of the pair with the highest work of separation less the cost of its two cuts, which is the potential's less what the bare slabs gain in DFT. Band edges are those of the unstrained bulk crystals in HSE06, plus any spin–orbit shift from r²SCAN in VASP, lined up by the atoms' potentials in each slab's middle, and followed to the interface along any field there.", "check_against_measurements": {"summary": "The valence offsets were compared with published measurements on 103 pairs, whatever face was measured, and the conduction offsets on 40, many of them derived from measured gaps. They were 0.91 and 0.93 eV off (root mean square). Half of the valence offsets were within 0.38 eV, but 19 missed by over 1 eV, and the worst by 3.9 eV. Sorted afterwards, those with a face that is said to be made neutral by a partly filled plane, or with a warning of a field, did no better than predicting no change, and those with a gap of over 6 eV were about 1.2 eV off. The work and the dipole are unchecked. About a fifth of the library was added after this comparison: most of its magnets, ordered alloys and semimetals, every crystal of over 24 atoms, and those with Pr, Nd or a noble gas.", "properties": {"valence offset": {"bar": "missed, with a mean error in a change of 0.92 eV, against a bar of 0.35 and 1.76 for predicting no change", "least_change_taken_as_resolved": "0.95 eV"}, "conduction offset": {"bar": "missed, with a mean error in a change of 0.70 eV, against a bar of 0.35 and 1.42 for predicting no change", "least_change_taken_as_resolved": "0.95 eV"}}}, "warnings": ["Nothing tests how far the two crystals would react in time, or whether this interface could be grown. Other faces, endings or oxygen contents can give very different values."], "substrate": {"formula": "AgAlO2", "space_group": "P6_3/mmc", "lattice_lengths_A": [2.869, 2.869, 12.224], "face": "(10-10)", "cells_in_the_ending": 1, "outer_planes_before_relaxing": "AgO₂, Al₂ at 0.8 Å, AgO₂ at 1.7 Å, AgO₂ at 2.5 Å", "on_the_relaxed_bare_face": "each element's outermost atom lies at a depth of 0.0 Å for Ag, 0.2 Å for O and 1.0 Å for Al", "hse06_gap_eV": 2.88, "r2scan_rvv10_gap_without_spin_orbit_coupling_eV": 1.92, "spin_orbit_coupling_included": true, "bare_ionisation_energy_eV": 6.54, "bare_electron_affinity_eV": 3.66}, "film": {"formula": "AgCoO2", "space_group": "P6_3/mmc", "lattice_lengths_A": [2.853, 2.853, 12.242], "face": "(10-10)", "cells_in_the_ending": 1, "outer_planes_before_relaxing": "AgO₂, Co₂ at 0.8 Å, AgO₂ at 1.6 Å, AgO₂ at 2.5 Å", "on_the_relaxed_bare_face": "each element's outermost atom lies at a depth of 0.0 Å for Ag, 0.1 Å for O and 0.9 Å for Co", "note": "The lattice lengths are the unstrained crystal's, and the bare levels the strained film's.", "hse06_gap_eV": 2.8, "r2scan_rvv10_gap_without_spin_orbit_coupling_eV": 1.12, "spin_orbit_coupling_included": true, "bare_ionisation_energy_eV": 6.59, "bare_electron_affinity_eV": 3.8}, "fit": "1 cell of AgCoO₂(10-10) on 1 of AgAlO₂(10-10), with [1-210] along [1-210], in 35.1 Å² and 136 atoms; the film is strained by +0.6% and −0.1% in the plane and +0.1% along its normal", "values": {"valence_offset_eV": -0.0, "conduction_offset_eV": -0.08, "work_of_separation_J_per_m2": 2.85, "shortest_distance_across_A": 1.9, "interface_dipole_eV": 0.05, "alignment": "between types I and II, as the two valence edges are nearly level"}, "standard_errors": {}, "definitions": {"valence_offset_eV": "The film's valence edge less the substrate's.", "conduction_offset_eV": "The film's conduction edge less the substrate's.", "work_of_separation_J_per_m2": "The energy to part the interface into two relaxed slabs, with the film still strained.", "shortest_distance_across_A": "The shortest distance between an atom of the substrate and one of the film.", "interface_dipole_eV": "How far joining raises the film's levels against the substrate's, from where a common vacuum level puts them."}, "search": ["the learned potential PET-MAD, with D3's dispersion, relaxed 32 placings, and has a work of separation of 2.71 J/m² for this one", "AgAlO₂ ends, before relaxing and in one cell of its face, in AgO₂, Al₂ at 0.8 Å, AgO₂ at 1.7 Å, AgO₂ at 2.5 Å", "AgCoO₂ ends, before relaxing and in one cell of its face, in AgO₂, Co₂ at 0.8 Å, AgO₂ at 1.6 Å, AgO₂ at 2.5 Å"], "other_endings": [], "bonding": "shortest distance across 1.90 Å (O–Al, the film's atom first); contacts within 1.17 times their covalent radii and 0.7 Å of both atoms' shortest: O–Al 5.7 per nm² at 1.90 Å, Co–O 5.7 per nm² at 1.92 Å, Ag–Ag 11.4 per nm² at 2.84–2.87 Å", "structure": {"cell_A": [[2.869, 0.0, 0.0], [0.0, 12.224, 0.0], [0.0, 0.0, 56.0]], "symbols": "Ag O O Al Al Ag O O Ag O O Al Al Ag O O Ag O O Al Al Ag O O Ag O O Al Al Ag O O Ag O O Al Al Ag O O Ag O O Al Al Ag O O Ag O O Al Al Ag O O Ag O O Al Al Ag O O Ag O O Co Co Ag O O Ag O O Co Co Ag O O Ag O O Co Co Ag O O Ag O O Co Co Ag O O Ag O O Co Co Ag O O Ag O O Co Co Ag O O Ag O O Co Co Ag O O Ag O O Co Co Ag O O Ag O O Co Co Ag O O", "substrate_atoms": 64, "positions_from_the_learned_potential_A": [[0.0, 3.05, 7.29], [2.87, 0.95, 7.47], [2.87, 5.16, 7.47], [1.43, 0.21, 8.31], [1.43, 5.9, 8.31], [0.0, 9.17, 9.01], [2.87, 11.29, 9.01], [2.87, 7.04, 9.01], [1.43, 3.05, 9.89], [1.43, 0.96, 10.0], [1.43, 5.15, 10.0], [2.87, 12.2, 10.76], [2.87, 6.13, 10.76], [1.44, 9.17, 11.55], [1.43, 11.25, 11.58], [1.43, 7.08, 11.58], [0.0, 3.06, 12.39], [0.0, 0.94, 12.42], [2.87, 5.17, 12.42], [1.43, 0.0, 13.24], [1.43, 6.11, 13.24], [2.87, 9.17, 14.07], [2.87, 11.27, 14.07], [2.87, 7.07, 14.07], [1.43, 3.06, 14.9], [1.43, 0.95, 14.9], [1.43, 5.16, 14.9], [0.0, 0.0, 15.72], [0.0, 6.11, 15.72], [1.43, 9.17, 16.55], [1.43, 11.27, 16.55], [1.43, 7.07, 16.55], [0.0, 3.06, 17.38], [0.0, 0.95, 17.38], [0.0, 5.16, 17.38], [1.43, 0.0, 18.21], [1.43, 6.11, 18.21], [2.87, 9.17, 19.04], [2.87, 11.27, 19.04], [2.87, 7.07, 19.04], [1.43, 3.06, 19.87], [1.43, 0.95, 19.87], [1.43, 5.16, 19.87], [0.0, 0.0, 20.69], [0.0, 6.11, 20.69], [1.44, 9.17, 21.52], [1.43, 11.27, 21.52], [1.44, 7.06, 21.52], [0.0, 3.06, 22.35], [0.0, 0.95, 22.35], [0.0, 5.16, 22.35], [1.44, 12.22, 23.17], [1.44, 6.11, 23.18], [0.0, 9.17, 24.01], [0.0, 11.27, 24.0], [0.0, 7.06, 24.01], [1.44, 3.05, 24.84], [1.44, 0.95, 24.83], [1.44, 5.15, 24.83], [2.87, 12.22, 25.66], [0.0, 6.11, 25.66], [1.44, 9.16, 26.51], [1.43, 11.26, 26.47], [1.44, 7.06, 26.48], [0.0, 9.16, 48.71], [0.01, 11.24, 48.62], [2.87, 7.09, 48.62], [1.44, 12.1, 47.83], [1.43, 6.23, 47.84], [0.0, 3.05, 47.12], [0.01, 0.94, 47.09], [2.87, 5.16, 47.1], [1.44, 9.16, 46.25], [1.44, 11.3, 46.18], [1.44, 7.03, 46.19], [0.0, 0.02, 45.4], [0.0, 6.07, 45.4], [1.44, 3.05, 44.62], [1.44, 0.95, 44.58], [1.44, 5.14, 44.59], [0.0, 9.16, 43.78], [0.01, 11.27, 43.76], [0.0, 7.05, 43.77], [1.44, 12.21, 42.94], [1.44, 6.1, 42.95], [0.0, 3.05, 42.12], [0.0, 0.94, 42.12], [0.0, 5.15, 42.13], [1.44, 9.16, 41.29], [1.44, 11.27, 41.29], [1.44, 7.05, 41.3], [0.0, 12.21, 40.47], [0.0, 6.1, 40.48], [1.44, 3.05, 39.65], [1.44, 0.94, 39.64], [1.44, 5.15, 39.65], [0.0, 9.16, 38.82], [0.0, 11.27, 38.82], [0.0, 7.05, 38.82], [1.44, 12.21, 37.99], [1.44, 6.1, 38.0], [0.0, 3.05, 37.17], [0.0, 0.94, 37.17], [0.0, 5.15, 37.18], [1.44, 9.16, 36.35], [1.44, 11.27, 36.34], [1.44, 7.05, 36.35], [0.0, 12.21, 35.52], [0.0, 6.1, 35.53], [1.44, 3.05, 34.7], [1.44, 0.94, 34.7], [1.44, 5.15, 34.71], [0.0, 9.16, 33.87], [0.0, 11.27, 33.87], [0.0, 7.05, 33.88], [1.44, 12.21, 33.05], [1.44, 6.1, 33.06], [0.0, 3.05, 32.24], [0.0, 0.95, 32.23], [0.0, 5.15, 32.24], [1.44, 9.16, 31.41], [1.44, 11.26, 31.41], [1.44, 7.06, 31.41], [0.0, 12.22, 30.59], [0.0, 6.1, 30.6], [1.44, 3.05, 29.78], [1.44, 0.94, 29.77], [1.44, 5.15, 29.78], [0.0, 9.16, 28.95], [0.0, 11.27, 28.95], [0.0, 7.05, 28.96], [1.43, 12.22, 28.13], [1.44, 6.1, 28.14], [0.0, 3.05, 27.33], [0.0, 0.95, 27.31], [0.0, 5.15, 27.31]], "relaxed_positions_A": [[0.0, 3.05, 7.29], [2.87, 0.95, 7.47], [2.87, 5.16, 7.47], [1.43, 0.21, 8.31], [1.43, 5.9, 8.31], [0.0, 9.17, 9.01], [2.87, 11.29, 9.01], [2.87, 7.04, 9.01], [1.43, 3.05, 9.89], [1.43, 0.96, 10.0], [1.43, 5.15, 10.0], [2.87, 12.2, 10.76], [2.87, 6.13, 10.76], [1.44, 9.17, 11.55], [1.43, 11.25, 11.58], [1.43, 7.08, 11.58], [0.0, 3.06, 12.39], [0.0, 0.94, 12.42], [2.87, 5.17, 12.42], [1.43, 0.0, 13.24], [1.43, 6.11, 13.24], [2.87, 9.17, 14.07], [2.87, 11.27, 14.07], [2.87, 7.07, 14.07], [1.43, 3.06, 14.9], [1.43, 0.95, 14.9], [1.43, 5.16, 14.9], [0.0, 0.0, 15.72], [0.0, 6.11, 15.72], [1.43, 9.17, 16.55], [1.43, 11.27, 16.55], [1.43, 7.07, 16.55], [0.0, 3.06, 17.38], [0.0, 0.95, 17.38], [0.0, 5.16, 17.38], [1.43, 0.0, 18.21], [1.43, 6.11, 18.21], [2.87, 9.17, 19.04], [2.87, 11.27, 19.04], [2.87, 7.07, 19.04], [1.43, 3.06, 19.87], [1.43, 0.95, 19.87], [1.43, 5.16, 19.87], [0.0, 0.0, 20.69], [0.0, 6.11, 20.69], [1.44, 9.17, 21.53], [1.43, 11.27, 21.52], [1.44, 7.07, 21.52], [0.0, 3.06, 22.36], [0.0, 0.95, 22.35], [0.0, 5.16, 22.35], [1.44, 12.22, 23.18], [1.44, 6.11, 23.18], [0.0, 9.17, 24.02], [0.0, 11.27, 24.0], [0.0, 7.06, 24.01], [1.44, 3.05, 24.85], [1.44, 0.95, 24.83], [1.44, 5.15, 24.84], [2.87, 12.22, 25.66], [0.0, 6.11, 25.67], [1.44, 9.16, 26.51], [1.44, 11.26, 26.47], [1.44, 7.07, 26.47], [0.0, 9.17, 48.71], [0.01, 11.24, 48.62], [2.87, 7.09, 48.63], [1.44, 12.1, 47.84], [1.43, 6.23, 47.84], [0.0, 3.05, 47.13], [0.01, 0.94, 47.09], [2.87, 5.16, 47.1], [1.44, 9.16, 46.25], [1.44, 11.3, 46.19], [1.44, 7.03, 46.19], [0.0, 0.02, 45.4], [0.0, 6.08, 45.41], [1.44, 3.05, 44.62], [1.44, 0.95, 44.58], [1.44, 5.14, 44.59], [0.0, 9.16, 43.78], [0.01, 11.27, 43.77], [0.0, 7.05, 43.78], [1.44, 12.21, 42.95], [1.44, 6.1, 42.96], [0.0, 3.05, 42.13], [0.0, 0.94, 42.12], [0.0, 5.16, 42.13], [1.44, 9.16, 41.3], [1.44, 11.27, 41.3], [1.44, 7.05, 41.3], [0.0, 12.21, 40.47], [0.0, 6.1, 40.48], [1.44, 3.05, 39.65], [1.44, 0.94, 39.65], [1.44, 5.16, 39.66], [0.0, 9.16, 38.83], [0.0, 11.27, 38.82], [0.0, 7.05, 38.83], [1.44, 12.21, 38.0], [1.44, 6.1, 38.01], [0.0, 3.05, 37.18], [0.0, 0.94, 37.18], [0.0, 5.16, 37.19], [1.44, 9.16, 36.35], [1.44, 11.27, 36.35], [1.44, 7.05, 36.36], [0.0, 12.21, 35.52], [0.0, 6.1, 35.53], [1.44, 3.05, 34.71], [1.44, 0.94, 34.7], [1.44, 5.16, 34.71], [0.0, 9.16, 33.88], [0.0, 11.27, 33.87], [0.0, 7.05, 33.88], [1.44, 12.21, 33.05], [1.44, 6.1, 33.06], [0.0, 3.05, 32.25], [0.0, 0.94, 32.23], [0.0, 5.15, 32.24], [1.44, 9.16, 31.42], [1.44, 11.26, 31.41], [1.44, 7.06, 31.42], [0.0, 12.22, 30.59], [0.0, 6.1, 30.6], [1.44, 3.05, 29.79], [1.44, 0.94, 29.77], [1.44, 5.15, 29.78], [0.0, 9.16, 28.96], [0.0, 11.27, 28.94], [0.0, 7.06, 28.95], [1.44, 12.22, 28.13], [1.44, 6.1, 28.13], [0.0, 3.05, 27.34], [0.0, 0.95, 27.3], [0.0, 5.15, 27.3]], "largest_force_eV_per_A": 0.067}, "run_times": ["structure search with the learned potential PET-MAD and D3 (136 atoms): 378 s on 16 vCPUs (AMD EPYC).", "r²SCAN+rVV10 potentials and edges of a bulk crystal in our DFT code, 2 runs (8 atoms): 3 to 4 s each on 16 vCPUs (AMD EPYC).", "HSE06 band edges of a bulk crystal in our DFT code, 2 runs (8 atoms): 8 to 9 s each on 16 vCPUs (AMD EPYC).", "r²SCAN+rVV10 relaxation of a slab in our DFT code, 3 runs (64 to 136 atoms): 117 to 506 s each on 16 vCPUs (Intel Xeon).", "r²SCAN+rVV10 single point of a slab in our DFT code, 3 runs (64 to 136 atoms): 36 to 210 s each on 16 vCPUs (Intel Xeon)."]}